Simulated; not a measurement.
{"material": "C2/m Ga₄GeO₈(20-1) on P6₃/mmc SrAgP(0001)", "family": "junctions of semiconductors and insulators", "design": {"substrate": "SrAgP", "film": "Ga4GeO8", "fit": 1}, "method": "One abrupt interface between two stoichiometric slabs in vacuum, at 0 K, with the film strained to the substrate. Indices are on the axes of each space group's standard setting. Each crystal was relaxed beforehand in r²SCAN+rVV10 in VASP. The learned potential PET-MAD ranked its faces and endings, and with D3 chose the arrangement, and but for magnetic metals and some other magnets set the film's thinning and inner displacements and each slab's far face, which DFT holds as they are. r²SCAN+rVV10 in our DFT code (PAW, 480 eV, dipole correction) relaxed up to 6 Å on each side of the interface, and the same atoms of each slab alone, for up to three pairs of endings. The values are those of the pair with the highest work of separation less the cost of its two cuts, which is the potential's less what the bare slabs gain in DFT. Band edges are those of the unstrained bulk crystals in HSE06, plus any spin–orbit shift from r²SCAN in VASP, lined up by the atoms' potentials in each slab's middle, and followed to the interface along any field there.", "check_against_measurements": {"summary": "The valence offsets were compared with published measurements on 103 pairs, whatever face was measured, and the conduction offsets on 40, many of them derived from measured gaps. They were 0.91 and 0.93 eV off (root mean square). Half of the valence offsets were within 0.38 eV, but 19 missed by over 1 eV, and the worst by 3.9 eV. Sorted afterwards, those with a face that is said to be made neutral by a partly filled plane, or with a warning of a field, did no better than predicting no change, and those with a gap of over 6 eV were about 1.2 eV off. The work and the dipole are unchecked. About a fifth of the library was added after this comparison: most of its magnets, ordered alloys and semimetals, every crystal of over 24 atoms, and those with Pr, Nd or a noble gas.", "properties": {"valence offset": {"bar": "missed, with a mean error in a change of 0.92 eV, against a bar of 0.35 and 1.76 for predicting no change", "least_change_taken_as_resolved": "0.95 eV"}, "conduction offset": {"bar": "missed, with a mean error in a change of 0.70 eV, against a bar of 0.35 and 1.42 for predicting no change", "least_change_taken_as_resolved": "0.95 eV"}}}, "known_limit": "Our DFT code often warns that a k-mesh, which is shifted off Γ, lacks the crystal's symmetry. For 107 bulk crystals with that warning, the HSE06 gaps were within 0.1 eV of VASP's. Its effect on the slabs is untested.", "warnings": ["Nothing tests how far the two crystals would react in time, or whether this interface could be grown. Other faces, endings or oxygen contents can give very different values."], "caution": "Some of these results are doubtful; see the notes after them.", "substrate": {"formula": "SrAgP", "space_group": "P6_3/mmc", "lattice_lengths_A": [4.394, 4.394, 8.251], "face": "(0001)", "cells_in_the_ending": 2, "outer_planes_before_relaxing": "AgP, Sr₂ at 2.1 Å", "on_the_relaxed_bare_face": "each element's outermost atom lies at a depth of 0.0 Å for Ag, 0.6 Å for P and 2.3 Å for Sr", "hse06_gap_eV": 0.94, "r2scan_rvv10_gap_without_spin_orbit_coupling_eV": 0.6, "spin_orbit_coupling_included": true, "bare_ionisation_energy_eV": 4.58, "bare_electron_affinity_eV": 3.63}, "film": {"formula": "Ga4GeO8", "space_group": "C2/m", "lattice_lengths_A": [12.183, 3.007, 9.402], "face": "(20-1)", "cells_in_the_ending": 1, "outer_planes_before_relaxing": "O, Ga at 1.0 Å, GaO₂ at 2.2 Å, O at 2.6 Å", "on_the_relaxed_bare_face": "each element's outermost atom lies at a depth of 0.0 Å for O, 0.9 Å for Ga and 3.2 Å for Ge", "note": "The lattice lengths are the unstrained crystal's, and the bare levels the strained film's.", "hse06_gap_eV": 4.25, "r2scan_rvv10_gap_without_spin_orbit_coupling_eV": 3.02, "spin_orbit_coupling_included": true, "bare_ionisation_energy_eV": 10.32, "bare_electron_affinity_eV": 6.07}, "fit": "3 cells of Ga₄GeO₈(20-1) on 4 of SrAgP(0001), with [132] along [11-20], in 66.9 Å² and 189 atoms; the film is strained by −1.4% and −2.6% in the plane and +2.7% along its normal", "values": {"valence_offset_eV": -4.08, "conduction_offset_eV": -0.78, "work_of_separation_J_per_m2": 1.82, "shortest_distance_across_A": 2.4, "interface_dipole_eV": 1.66, "alignment": "staggered (type II), with the lower conduction edge in Ga₄GeO₈ and the higher valence edge in SrAgP"}, "standard_errors": {"valence_offset_eV": 0.2, "conduction_offset_eV": 0.2, "interface_dipole_eV": 0.2}, "definitions": {"valence_offset_eV": "The film's valence edge less the substrate's.", "conduction_offset_eV": "The film's conduction edge less the substrate's.", "work_of_separation_J_per_m2": "The energy to part the interface into two relaxed slabs, with the film still strained.", "shortest_distance_across_A": "The shortest distance between an atom of the substrate and one of the film.", "interface_dipole_eV": "How far joining raises the film's levels against the substrate's, from where a common vacuum level puts them.", "standard_errors": "Rough allowances for tied endings, a field in a slab, charge in r²SCAN's bands or a semimetal's gap on the k-mesh. They aren't statistical, and leave out the method's own error."}, "search": ["the learned potential PET-MAD, with D3's dispersion, relaxed 96 placings of 2 pairs of endings, and has a work of separation of 1.87 J/m² for this one", "SrAgP(0001) is made neutral by a partly filled outer plane, and ends, before relaxing and in 2 cells of its face, in AgP, Sr₂ at 2.1 Å", "Ga₄GeO₈ ends, before relaxing and in one cell of its face, in O, Ga at 1.0 Å, GaO₂ at 2.2 Å, O at 2.6 Å"], "other_endings": ["in the same DFT with SrAgP ending in Sr, Ag₂P₂ at 2.1 Å, which ranks 0.71 J/m² behind: valence offset −5.21 eV, conduction offset −1.90 eV, dipole +3.42 eV and work of separation 0.99 J/m², with a bare ionisation energy of 1.69 eV for SrAgP and O–Sr nearest across (its joined cell's furthest atom, of Sr, moved 0.30 Å; less sure, for a field in a slab, charge in r²SCAN's own bands and states deep in a bare slab's gap)"], "bonding": "shortest distance across 2.40 Å (Ga–P, the film's atom first); contacts within 1.17 times their covalent radii and 0.7 Å of both atoms' shortest: Ga–P 3.0 per nm² at 2.40 Å, O–Sr 7.5 per nm² at 2.55–2.90 Å, Ga–Ag 4.5 per nm² at 2.79–3.02 Å, Ga–Sr 1.5 per nm² at 3.35 Å", "structure": {"cell_A": [[-8.788, 0.0, 0.0], [4.394, -7.611, 0.0], [0.0, 0.0, 57.6]], "symbols": "Ag P Sr Sr Ag P Ag P Sr Sr Ag P Ag P Sr Sr Ag P Ag P Sr Sr Ag P Ag P Sr Sr Ag P Ag P Sr Sr Ag P Ag P Sr Sr Ag P Ag P Sr Sr Ag P Ag P Sr Sr Ag P Ag P Sr Sr Ag P Ag P Sr Sr Ag P Ag P Sr Sr Ag P O Ga O O Ga O Ge O Ga O O Ga O O Ga O O Ga O Ge O Ga O O Ga O O Ga O O Ga O Ge O Ga O O Ga O O Ga O O Ga O Ge O Ga O O Ga O O Ga O O Ga O Ge O Ga O O Ga O O Ga O O Ga O Ge O Ga O O Ga O O Ga O O Ga O Ge O Ga O O Ga O O Ga O O Ga O Ge O Ga O O Ga O O Ga O O Ga O Ge O Ga O O Ga O", "substrate_atoms": 72, "positions_from_the_learned_potential_A": [[-1.81, -1.05, 6.89], [-0.06, -2.57, 7.5], [2.1, -3.86, 9.19], [-2.1, -3.75, 9.29], [0.03, -2.52, 11.3], [-2.21, -1.27, 11.35], [-2.21, -6.35, 11.22], [-4.38, -5.06, 11.25], [-6.59, -3.81, 13.34], [-2.2, -3.81, 13.34], [-2.2, -1.27, 15.4], [0.0, -2.54, 15.4], [-4.39, -5.07, 15.4], [-2.2, -6.34, 15.4], [-6.59, -3.81, 17.46], [-2.2, -3.81, 17.46], [0.0, -2.54, 19.53], [-2.2, -1.27, 19.53], [-2.2, -6.34, 19.53], [-4.39, -5.07, 19.53], [-6.59, -3.81, 21.59], [-2.2, -3.81, 21.59], [-2.2, -1.27, 23.65], [0.0, -2.54, 23.65], [-4.39, -5.07, 23.65], [-2.2, -6.34, 23.65], [-6.59, -3.81, 25.72], [-2.2, -3.81, 25.72], [0.02, -2.53, 27.7], [-2.19, -1.27, 27.69], [-2.21, -6.31, 27.87], [-4.41, -5.08, 27.62], [2.12, -3.84, 29.77], [-1.95, -3.66, 30.02], [-4.4, -5.07, 31.7], [-2.3, -6.32, 31.34], [0.38, -4.85, 6.89], [2.13, -6.38, 7.5], [-0.1, -0.06, 9.19], [0.1, -7.55, 9.29], [2.22, -6.33, 11.3], [-0.01, -5.08, 11.35], [-4.41, -2.55, 11.22], [-6.57, -1.26, 11.25], [0.0, 0.0, 13.34], [-4.39, 0.0, 13.34], [0.0, -5.07, 15.4], [2.2, -6.34, 15.4], [-6.59, -1.27, 15.4], [-4.39, -2.54, 15.4], [0.0, 0.0, 17.46], [-4.39, 0.0, 17.46], [2.2, -6.34, 19.53], [0.0, -5.07, 19.53], [-4.39, -2.54, 19.53], [-6.59, -1.27, 19.53], [0.0, 0.0, 21.59], [-4.39, 0.0, 21.59], [0.0, -5.07, 23.65], [2.2, -6.34, 23.65], [-6.59, -1.27, 23.65], [-4.39, -2.54, 23.65], [0.0, 0.0, 25.72], [-4.39, 0.0, 25.72], [2.2, -6.34, 27.69], [-0.0, -5.07, 27.69], [-4.37, -2.56, 27.87], [-6.59, -1.26, 27.74], [-0.08, -0.04, 29.77], [0.1, -7.55, 29.84], [-6.3, -1.1, 31.84], [-4.43, -2.63, 31.35], [-5.83, -2.52, 50.71], [-5.26, -3.88, 49.79], [3.7, -7.17, 48.6], [-4.04, -3.18, 48.4], [-3.66, -1.27, 48.18], [-1.88, -1.94, 48.3], [-0.41, -1.09, 47.53], [-6.32, -2.81, 46.66], [-4.6, -3.51, 46.39], [-4.1, -1.52, 46.28], [-1.62, -0.09, 46.36], [-2.81, -0.77, 45.15], [-4.72, -3.59, 44.44], [-2.11, -2.05, 44.09], [-5.5, -2.35, 43.38], [-8.28, -0.56, 42.32], [-4.26, -1.62, 42.21], [-2.35, -2.21, 42.14], [-2.09, -0.38, 41.81], [3.77, -7.13, 41.15], [-5.01, -3.75, 40.49], [-4.75, -1.91, 40.16], [-2.85, -2.5, 40.09], [-0.29, -1.01, 39.98], [-1.61, -1.76, 38.92], [-5.0, -2.06, 38.21], [-2.38, -0.52, 37.86], [-4.32, -3.36, 37.15], [-5.66, -4.14, 36.11], [-3.07, -2.62, 35.99], [-2.62, -0.71, 35.96], [-0.94, -1.43, 35.49], [-6.77, -3.08, 34.96], [-5.29, -2.21, 34.38], [-3.66, -2.92, 33.65], [-3.17, -0.96, 33.84], [3.81, -7.1, 33.73], [-1.91, -0.27, 32.68], [-1.07, -1.49, 31.57], [-4.37, -5.06, 50.71], [-3.79, -6.42, 49.79], [0.77, -2.1, 48.6], [-2.58, -5.72, 48.4], [-2.19, -3.81, 48.18], [-0.42, -4.47, 48.3], [1.06, -3.62, 47.53], [-4.85, -5.34, 46.66], [-3.14, -6.05, 46.39], [-2.63, -4.06, 46.28], [-0.16, -2.63, 46.36], [-1.35, -3.3, 45.15], [-3.26, -6.13, 44.44], [-0.65, -4.59, 44.09], [-4.04, -4.89, 43.38], [-6.82, -3.1, 42.32], [-2.79, -4.16, 42.21], [-0.88, -4.75, 42.14], [-0.62, -2.91, 41.81], [0.84, -2.05, 41.15], [-3.55, -6.29, 40.49], [-3.29, -4.45, 40.16], [-1.38, -5.04, 40.09], [1.17, -3.54, 39.98], [-0.14, -4.29, 38.92], [-3.53, -4.59, 38.21], [-0.92, -3.05, 37.86], [-2.86, -5.89, 37.15], [-4.21, -6.65, 36.11], [-1.6, -5.16, 35.99], [-1.24, -3.26, 35.96], [0.5, -3.91, 35.49], [-5.32, -5.62, 34.94], [-3.84, -4.76, 34.24], [-2.16, -5.52, 33.64], [-1.75, -3.55, 33.64], [0.96, -1.99, 33.73], [-0.37, -2.75, 32.72], [0.38, -3.99, 31.57], [-2.9, -7.59, 50.71], [-6.72, -1.34, 49.79], [2.23, -4.63, 48.6], [-5.5, -0.64, 48.4], [-0.73, -6.34, 48.18], [1.05, -7.01, 48.3], [2.52, -6.16, 47.53], [-7.78, -0.27, 46.66], [-6.07, -0.97, 46.39], [-1.17, -6.6, 46.28], [1.31, -5.17, 46.36], [0.12, -5.84, 45.15], [-6.19, -1.05, 44.44], [0.82, -7.12, 44.09], [-2.58, -7.43, 43.38], [-5.35, -5.63, 42.32], [-1.33, -6.69, 42.21], [0.58, -7.29, 42.14], [0.84, -5.45, 41.81], [2.3, -4.59, 41.15], [-6.48, -1.22, 40.49], [-1.82, -6.99, 40.16], [0.08, -7.58, 40.09], [2.64, -6.08, 39.98], [1.32, -6.83, 38.92], [-2.07, -7.13, 38.21], [0.54, -5.59, 37.86], [-5.84, -0.85, 37.2], [-7.15, -1.6, 36.13], [-4.54, -0.09, 36.06], [0.28, -5.72, 35.96], [1.98, -6.47, 35.55], [-8.25, -0.53, 34.96], [-2.36, -7.29, 34.37], [-4.99, -0.35, 34.21], [-0.21, -6.08, 33.84], [2.35, -4.57, 33.73], [1.01, -5.33, 32.68], [1.78, -6.59, 31.54]], "relaxed_positions_A": [[-1.81, -1.05, 6.89], [-0.06, -2.57, 7.5], [2.1, -3.86, 9.19], [-2.1, -3.75, 9.29], [0.03, -2.52, 11.3], [-2.21, -1.27, 11.35], [-2.21, -6.35, 11.22], [-4.38, -5.06, 11.25], [-6.59, -3.81, 13.34], [-2.2, -3.81, 13.34], [-2.2, -1.27, 15.4], [0.0, -2.54, 15.4], [-4.39, -5.07, 15.4], [-2.2, -6.34, 15.4], [-6.59, -3.81, 17.46], [-2.2, -3.81, 17.46], [0.0, -2.54, 19.53], [-2.2, -1.27, 19.53], [-2.2, -6.34, 19.53], [-4.39, -5.07, 19.53], [-6.59, -3.81, 21.59], [-2.2, -3.81, 21.59], [-2.2, -1.27, 23.65], [0.0, -2.54, 23.65], [-4.39, -5.07, 23.65], [-2.2, -6.34, 23.65], [-6.59, -3.81, 25.72], [-2.2, -3.81, 25.72], [0.01, -2.54, 27.73], [-2.19, -1.27, 27.75], [-2.2, -6.32, 27.87], [-4.4, -5.08, 27.71], [2.12, -3.84, 29.78], [-2.0, -3.69, 29.98], [-4.4, -5.08, 31.7], [-2.32, -6.34, 31.43], [0.38, -4.85, 6.89], [2.13, -6.38, 7.5], [-0.1, -0.06, 9.19], [0.1, -7.55, 9.29], [2.22, -6.33, 11.3], [-0.01, -5.08, 11.35], [-4.41, -2.55, 11.22], [-6.57, -1.26, 11.25], [0.0, 0.0, 13.34], [-4.39, 0.0, 13.34], [0.0, -5.07, 15.4], [2.2, -6.34, 15.4], [-6.59, -1.27, 15.4], [-4.39, -2.54, 15.4], [0.0, 0.0, 17.46], [-4.39, 0.0, 17.46], [2.2, -6.34, 19.53], [0.0, -5.07, 19.53], [-4.39, -2.54, 19.53], [-6.59, -1.27, 19.53], [0.0, 0.0, 21.59], [-4.39, 0.0, 21.59], [0.0, -5.07, 23.65], [2.2, -6.34, 23.65], [-6.59, -1.27, 23.65], [-4.39, -2.54, 23.65], [0.0, 0.0, 25.72], [-4.39, 0.0, 25.72], [2.21, -6.34, 27.73], [0.01, -5.08, 27.74], [-4.37, -2.55, 27.87], [-6.59, -1.27, 27.84], [-0.07, -0.05, 29.78], [0.11, -7.55, 29.86], [-6.28, -1.1, 31.9], [-4.45, -2.65, 31.43], [-5.84, -2.53, 50.77], [-5.27, -3.89, 49.84], [3.69, -7.18, 48.65], [-4.05, -3.19, 48.45], [-3.67, -1.27, 48.24], [-1.89, -1.94, 48.36], [-0.42, -1.09, 47.58], [-6.33, -2.81, 46.72], [-4.61, -3.51, 46.45], [-4.11, -1.53, 46.34], [-1.63, -0.1, 46.42], [-2.82, -0.77, 45.2], [-4.73, -3.6, 44.5], [-2.12, -2.06, 44.14], [-5.51, -2.36, 43.43], [-8.29, -0.57, 42.38], [-4.26, -1.62, 42.27], [-2.36, -2.22, 42.2], [-2.09, -0.38, 41.87], [3.76, -7.13, 41.21], [-5.02, -3.76, 40.55], [-4.76, -1.92, 40.22], [-2.85, -2.51, 40.15], [-0.3, -1.01, 40.04], [-1.61, -1.76, 38.98], [-5.01, -2.06, 38.27], [-2.39, -0.52, 37.91], [-4.33, -3.37, 37.2], [-5.67, -4.14, 36.18], [-3.07, -2.62, 36.08], [-2.62, -0.71, 36.0], [-0.93, -1.42, 35.58], [-6.78, -3.08, 35.02], [-5.29, -2.21, 34.46], [-3.67, -2.92, 33.68], [-3.16, -0.95, 33.92], [3.81, -7.11, 33.81], [-1.91, -0.27, 32.73], [-1.07, -1.49, 31.63], [-4.38, -5.06, 50.77], [-3.8, -6.42, 49.84], [0.76, -2.1, 48.65], [-2.58, -5.72, 48.45], [-2.2, -3.81, 48.24], [-0.43, -4.48, 48.36], [1.05, -3.63, 47.58], [-4.86, -5.35, 46.72], [-3.15, -6.05, 46.45], [-2.64, -4.06, 46.34], [-0.17, -2.63, 46.42], [-1.36, -3.31, 45.2], [-3.27, -6.13, 44.5], [-0.65, -4.59, 44.14], [-4.05, -4.9, 43.43], [-6.83, -3.1, 42.38], [-2.8, -4.16, 42.27], [-0.89, -4.76, 42.2], [-0.63, -2.92, 41.87], [0.83, -2.06, 41.21], [-3.56, -6.29, 40.55], [-3.3, -4.45, 40.22], [-1.39, -5.05, 40.15], [1.16, -3.55, 40.04], [-0.15, -4.3, 38.98], [-3.54, -4.6, 38.27], [-0.93, -3.06, 37.91], [-2.87, -5.9, 37.2], [-4.22, -6.65, 36.18], [-1.6, -5.16, 36.08], [-1.24, -3.26, 35.98], [0.5, -3.91, 35.58], [-5.32, -5.61, 35.0], [-3.84, -4.76, 34.3], [-2.16, -5.53, 33.68], [-1.73, -3.54, 33.75], [0.94, -2.0, 33.8], [-0.38, -2.76, 32.76], [0.37, -4.0, 31.63], [-2.91, -7.6, 50.77], [-6.73, -1.35, 49.84], [2.22, -4.64, 48.65], [-5.51, -0.65, 48.45], [-0.74, -6.35, 48.24], [1.04, -7.02, 48.36], [2.51, -6.16, 47.58], [-7.79, -0.28, 46.72], [-6.08, -0.98, 46.45], [-1.18, -6.6, 46.34], [1.3, -5.17, 46.42], [0.11, -5.84, 45.2], [-6.2, -1.06, 44.5], [0.81, -7.13, 44.14], [-2.58, -7.43, 43.43], [-5.36, -5.64, 42.38], [-1.33, -6.7, 42.27], [0.57, -7.29, 42.2], [0.84, -5.45, 41.87], [2.29, -4.6, 41.21], [-6.49, -1.22, 40.55], [-1.83, -6.99, 40.22], [0.07, -7.58, 40.15], [2.63, -6.08, 40.04], [1.32, -6.84, 38.98], [-2.08, -7.14, 38.27], [0.54, -5.6, 37.91], [-5.85, -0.86, 37.24], [-7.16, -1.6, 36.19], [-4.54, -0.09, 36.12], [0.27, -5.73, 36.0], [1.99, -6.47, 35.64], [-8.25, -0.53, 35.02], [-2.35, -7.29, 34.46], [-5.0, -0.35, 34.26], [-0.21, -6.07, 33.92], [2.34, -4.57, 33.81], [1.01, -5.33, 32.73], [1.78, -6.59, 31.61]], "largest_force_eV_per_A": 0.059}, "notes_on_the_results": {"warnings": ["SrAgP's bare levels, and so the dipole, are those of its partly filled plane, and may be far from a real surface's. So may the line-up, where the crystals hardly bond.", "In r²SCAN's narrower gaps the two crystals' bands overlap, so charge that passes between them may make the offsets too small."]}, "run_times": ["structure search with the learned potential PET-MAD and D3 (189 atoms): 638 s on 16 vCPUs (AMD EPYC).", "r²SCAN+rVV10 potentials and edges of a bulk crystal in our DFT code, 2 runs (6 to 13 atoms): 4 to 10 s each on 16 vCPUs (AMD EPYC, Intel Xeon).", "HSE06 band edges of a bulk crystal in our DFT code, 2 runs (6 to 13 atoms): 13 to 20 s each on 16 vCPUs (Intel Xeon).", "r²SCAN+rVV10 relaxation of a slab in our DFT code, 4 runs (72 to 189 atoms): 81 to 800 s each on 16 vCPUs (AMD EPYC, Intel Xeon).", "r²SCAN+rVV10 single point of a slab in our DFT code, 2 runs (189 atoms): 349 to 463 s each on 60 vCPUs (AMD EPYC, Intel Xeon).", "r²SCAN+rVV10 single point of a slab in our DFT code, 2 runs (72 to 117 atoms): 131 to 139 s each on 16 vCPUs (AMD EPYC).", "r²SCAN+rVV10 relaxation of a slab in our DFT code (72 atoms): 167 s on 16 vCPUs (AMD EPYC).", "r²SCAN+rVV10 single point of a slab in our DFT code (72 atoms): 573 s on 16 vCPUs (AMD EPYC)."]}